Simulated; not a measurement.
{"property": "local vibrational modes of a defect", "host": "β-Ga₂O₃", "formula": "Ga2O3", "defect": "Li on a site of Ga paired with Si on a site of Ga", "symbol": "Li_Ga–Si_Ga", "charge": "-1", "space_group_of_the_host": "C2/m", "series": ["Local modes of Si on a site of Ga paired with another defect, in β-Ga₂O₃", "Local modes of Li_Ga–Si_Ga in β-Ga₂O₃, by charge", "Local modes of Li_Ga–Si_Ga(-1) across hosts"], "method": "Every value is calculated by DFT, and not measured, in the plane-wave PAW program VASP 6.6.1, and is in the meta-GGA r²SCAN unless it's under another method's name. The cell has 80 sites, on the lattice of r²SCAN in our DFT code, with one mean-value k-point, a cutoff of 500 eV and the PAW files Ga_d_GW, Li_sv_GW, O_GW_new and Si. Its charge has a uniform background, and its forces no correction for that. Each run began with a rough one in PBEsol, from neutral atoms, whose mismatch in charge can set off a BRMIX warning there. The form and spin that it starts from were the lowest at this charge in HSE06, in a search of many sites, shapes and spins in our DFT code, on an earlier build, in which this charge is stable for some Fermi levels. That leaves out states whose carrier spreads into the host's bands. Such a search misses a lower form in about 4% of cases. r²SCAN relaxed that start, and moved the light atom (Si#1) by ±0.02 Å along three axes. The other force constants began as the perfect supercell's in r²SCAN, with guessed springs for new bonds. Those that a local mode needs were then calculated, by further moves along it, until at least 95% of it lay along calculated moves. That analysis is by our own code. To compare methods, the screened hybrid HSE06 and the GGAs PBEsol and RPBE were each set to relax the defect in that cell, and to move it there along the highest of those modes, up to three (only the highest of a degenerate set), allowing for a small change in their shape. All keep that one lattice. Each method's own would change its values. There is no dispersion term, spin–orbit coupling, temperature or zero-point expansion of the lattice.", "lab_check": "For modes of heavier atoms, r²SCAN passed a check against 45 measured lines in semiconductors, with none in an oxide. It found no mode for one. Its harmonic values of the rest were 2.0% off on average and 9% at worst, and its changes between defects in one host were 8% off, with the right sign in 269 of the 270 that were over 3%. HSE06 was about 2% off, and PBEsol and RPBE 3 to 4% too low. Over both H and heavier atoms, 45 isotope shifts were 4.6% off. Most of the measured lines were read in abstracts, reviews and tables, and no mode in a gap of the host's bands was among them.", "known_error": "In 95 defects in oxides, nitrides and other crystals with wide gaps, a cell of about twice this size changed local modes by 0.5% on average and 2.6% at most, but for one that relaxed otherwise. A 2×2×2 k-mesh changed those of about 120 defects by 0.2% on average and 3% at most. Harder PAW files at 950 eV changed 115 defects' modes by 0.5% on average and 7% at most. Moving every atom changed three defects' by at most 0.2%. A mode near a band's edge can count as local in one cell and not in another, and one can be missed if it's weakly localised, above all in a gap, or if it lies mostly on a displaced neighbour. Under 1,000 cm⁻¹ HSE06's values, which come from its forces, are now and then rough. ", "definitions": "A local mode here lies outside the perfect crystal's phonon bands (over 1% above their top, or in a gap and 2.5% clear of them), and has at least 30% of its kinetic energy on the light atoms and their neighbours. The defect's other atoms may have modes of their own, which are given apart, and only where they were calculated and lie over 2% above the bands. The point group is that of the atoms within about 3 Å of the defect, to 0.05 Å. Modes that it makes degenerate are given as one, at their mean, since the cell's shape and its k-points can split them, and can lower the point group too. Wavenumbers are harmonic unless they're called anharmonic, and are for each element's commonest isotope. Whether a mode shows in infrared absorption or Raman scattering isn't calculated. A light atom's force constants and own wavenumbers are with every other atom held, along its three principal axes, and aren't lines of a spectrum. Its quartiles are those of the wavenumbers among which its kinetic energy along that axis is shared once all atoms move. Inside the host's bands these are rough, since they rest mostly on the perfect crystal's force constants, and are no sharp lines. A small v is a vacancy.", "structure_in_r²SCAN": {"shape": "One Si lies on a 4-fold site of Ga, with 4 O at 1.61 to 1.67 Å. One Li lies on a 6-fold site of Ga, with 6 O at 2.00 to 2.26 Å. Those two atoms are 3.37 Å apart.", "point_group": "C1", "atoms_Å": {"Si#1": "0.000 0.000 0.000", "O#2": "0.866 -1.338 0.237", "O#3": "0.896 1.367 0.249", "O#4": "-0.456 0.023 -1.593", "O#5": "-1.222 0.025 1.133", "Li#6": "2.964 -1.478 0.604"}, "largest_force_left_eV/Å": 0.009}, "electrons_in_r²SCAN": {"net_spin_μB": 0, "least_gap_within_one_spin_at_the_k_point_eV": 3.85, "energies_of_other_net_spins_above_it_unrelaxed_eV": {"2 μB": 3.9}}, "top_of_the_host's_phonon_bands_in_r²SCAN": "809 cm⁻¹, from the force constants of a perfect cell of 170 sites. Those lack the long-range field of the longest longitudinal optical waves, which may lie higher, or in a gap. Without that field a gap among the optical bands can also close, and a mode in it then isn't listed.", "local_modes": [{"r²SCAN_wavenumber_cm⁻¹": 974, "degeneracy": 1, "lies": "20% above the host's phonon bands", "motion": "It mainly stretches O#2–Si#1.", "shares_of_its_kinetic_energy": {"O#2": 0.57, "Si#1": 0.38}, "moves_for_a_longest_of_1": {"Si#1": "-0.24 0.56 -0.08", "O#2": "0.40 -0.91 0.11", "O#3": "-0.06 -0.17 -0.02", "O#4": "0.02 -0.03 0.04", "Li#6": "0.05 0.03 0.01"}, "changes_of_bonds_with_those_moves": {"Si#1–O#2": 1.59, "Si#1–O#3": -0.49, "Si#1–O#4": -0.19, "Si#1–O#5": -0.15}, "isotopes_in_r²SCAN": [{"change": "³⁰Si in place of ²⁸Si at Si#1", "wavenumber_cm⁻¹": 962, "shift_cm⁻¹": -12.2}, {"change": "¹⁸O in place of ¹⁶O at O#2", "wavenumber_cm⁻¹": 945, "shift_cm⁻¹": -29.8}], "by_method_cm⁻¹": {"r²SCAN": 974, "HSE06": 986, "PBEsol": 951, "RPBE": 950}, "methods'_range_as_%_of_their_mean": 3.8}, {"r²SCAN_wavenumber_cm⁻¹": 872, "degeneracy": 1, "lies": "8% above the host's phonon bands", "motion": "It mainly stretches O#4–Si#1.", "shares_of_its_kinetic_energy": {"O#4": 0.39, "Si#1": 0.34, "O#5": 0.09}, "moves_for_a_longest_of_1": {"Si#1": "0.02 0.09 0.70", "O#3": "-0.10 -0.18 -0.05", "O#4": "-0.24 0.03 -0.97", "O#5": "0.35 -0.03 -0.33"}, "changes_of_bonds_with_those_moves": {"Si#1–O#3": -0.4, "Si#1–O#4": 1.67, "Si#1–O#5": -0.94}, "isotopes_in_r²SCAN": [{"change": "³⁰Si in place of ²⁸Si at Si#1", "wavenumber_cm⁻¹": 862, "shift_cm⁻¹": -9.7}, {"change": "¹⁸O in place of ¹⁶O at O#4", "wavenumber_cm⁻¹": 856, "shift_cm⁻¹": -15.6}], "by_method_cm⁻¹": {"r²SCAN": 872, "HSE06": 880, "PBEsol": 848, "RPBE": 860}, "methods'_range_as_%_of_their_mean": 3.7}, {"r²SCAN_wavenumber_cm⁻¹": 860, "degeneracy": 1, "lies": "6% above the host's phonon bands", "motion": "It mainly stretches O#3–Si#1.", "shares_of_its_kinetic_energy": {"O#3": 0.53, "Si#1": 0.27, "O#2": 0.06}, "moves_for_a_longest_of_1": {"Si#1": "-0.43 -0.32 0.02", "O#2": "0.12 -0.30 0.03", "O#3": "0.45 0.88 0.12", "O#4": "-0.01 0.03 -0.13", "O#5": "0.14 0.01 -0.10"}, "changes_of_bonds_with_those_moves": {"Si#1–O#2": 0.28, "Si#1–O#3": 1.49, "Si#1–O#5": -0.49}, "isotopes_in_r²SCAN": [{"change": "³⁰Si in place of ²⁸Si at Si#1", "wavenumber_cm⁻¹": 853, "shift_cm⁻¹": -7.3}, {"change": "¹⁸O in place of ¹⁶O at O#3", "wavenumber_cm⁻¹": 839, "shift_cm⁻¹": -20.9}], "by_method_cm⁻¹": {"r²SCAN": 860, "HSE06": 869, "PBEsol": 837, "RPBE": 848}, "methods'_range_as_%_of_their_mean": 3.7}, {"r²SCAN_wavenumber_cm⁻¹": 826, "degeneracy": 1, "lies": "2% above the host's phonon bands, but so near them that the longest longitudinal optical waves, which the cell lacks, may reach it", "motion": "It's mostly a motion of other atoms, with under a tenth of its kinetic energy on Si#1.", "shares_of_its_kinetic_energy": {"O#5": 0.4, "O#4": 0.19, "Si#1": 0.09, "O#3": 0.07, "O#2": 0.06}, "moves_for_a_longest_of_1": {"Si#1": "0.34 -0.07 -0.04", "O#2": "0.02 -0.38 0.01", "O#3": "0.11 0.41 0.03", "O#4": "-0.18 0.04 -0.66", "O#5": "-0.81 0.04 0.58", "Li#6": "-0.08 0.05 0.00"}, "changes_of_bonds_with_those_moves": {"Si#1–O#3": 0.28, "Si#1–O#4": 0.74, "Si#1–O#5": 1.27}, "isotopes_in_r²SCAN": [{"change": "³⁰Si in place of ²⁸Si at Si#1", "wavenumber_cm⁻¹": 823, "shift_cm⁻¹": -2.6}, {"change": "¹⁸O in place of ¹⁶O at O#5", "no_value": "It then mixes with other modes, or no longer counts as local."}]}], "light_atoms_in_r²SCAN": [{"atom": "Si#1", "neighbours_Å": {"O#2": 1.611, "O#3": 1.654, "O#4": 1.657, "O#5": 1.667}, "principal_axes": [{"axis": "0.25 -0.97 0.08", "force_constant_eV/Å²": 50.1, "own_wavenumber_cm⁻¹": 698, "quartiles_cm⁻¹": [360, 590, 970]}, {"axis": "-0.09 0.06 0.99", "force_constant_eV/Å²": 39.7, "own_wavenumber_cm⁻¹": 621, "quartiles_cm⁻¹": [330, 510, 870]}, {"axis": "0.96 0.26 0.07", "force_constant_eV/Å²": 36.5, "own_wavenumber_cm⁻¹": 596, "quartiles_cm⁻¹": [240, 470, 830]}]}], "bonds_by_method_Å": {"mean from Si#1 to O#2, O#3, O#4 and O#5": {"r²SCAN": 1.647, "HSE06": 1.644, "PBEsol": 1.656, "RPBE": 1.654}}, "host_crystal": {"primitive_cell_Å": ["0.0000 3.0398 0.0000", "-1.3888 0.0000 5.6410", "6.1283 -1.5199 0.0022"], "supercell_matrices": {"80 sites": [[-1, 1, -1], [2, 0, -1], [-3, -1, -1]]}}, "run_times": ["r²SCAN relaxation, force constants and local modes, in VASP, in the small cell (80 atoms): 4,400 s on 16 vCPUs (Intel Xeon).", "HSE06 relaxation and displacements, in VASP, in the small cell (80 atoms): 5,539 s on 32 vCPUs (Intel Xeon).", "PBEsol relaxation and displacements, in VASP, in the small cell (80 atoms): 1,110 s on 16 vCPUs (AMD EPYC).", "RPBE relaxation and displacements, in VASP, in the small cell (80 atoms): 872 s on 16 vCPUs (Intel Xeon).", "r²SCAN single point at another spin, in VASP, in the small cell (80 atoms): 456 s on 16 vCPUs (AMD EPYC)."]}